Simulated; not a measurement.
{"series": "Wet etching by HO₂⁻, keeping its O–O bond, with 3 further water molecules: Si–H, with SiH₃ or OSiH₃ on the centre", "what_changes": "the number of OSiH₃ groups on the centre", "about": "These values are gathered from the members' own records, and the series may have further members that aren't given here. A pair of members is compared in the methods that have both. The methods disagree on it if two put it in opposite orders, each by more than any stated margin, and it's otherwise too close to tell if one is within that margin. Signs are counted likewise. A percentage is null where the mean size is within the margin. Agreement between methods doesn't show that they're right.", "quantities": [{"quantity": "the free-energy barrier at 25 °C, in kJ/mol, as the largest rise from the separate reactants, their complex or an intermediate", "methods_and_checks": ["Each cluster is a free molecule, whose name gives the bond that breaks after a dash, or as atoms 1 and 2 of its SMILES, and one step's rate isn't a film's etch rate. The functionals' values are def2-TZVPD single points by PySCF 2.15.1, in SMD water unless another continuum is named, on B3LYP-D4's structures, which a learned potential proposed, and with B3LYP-D4's vibrations. Any CCSD(T) is Psi4 1.11's DLPNO, with MP2's correction to the basis limit and ωB97M-V's solvation. The separate reactants are the cluster alone, and the etchant with its waters, each at 1 mol/L but for water, which is pure. Every method's barrier is along the path whose top is the lowest found by ωB97M-V, though it may start from a minimum beside that path, and every method's highest free energy is on that same path, which needn't be the lowest by the other methods. These calculations missed their check against measurements. ωB97M-V's barriers are 13 kJ/mol (17%) off on average for molecules in water, and order 49 of 53 clearly different pairs rightly, but its differences are about as far off as the measured ones are large. Against films' etch rates it's 27 kJ/mol (30%) off for Si, Ge and their compounds, and 44 (54%) too low for metals' oxides. It orders only 24 of 35 clear pairs of films rightly, and wrongly makes nitride faster than silica in dilute HF, and Ge slower than Si in H₂O₂."], "members": [{"member": "Si(SiH₃)₃–H", "note": "Associative.", "ωB97M-V": 97.2, "PBE0-D3(BJ)": 87.4, "r²SCAN-D4": 74.3, "LC-ωPBE-D3(BJ)": 104.0, "CCSD(T)": 103.5, "ωB97M-V in C-PCM": 89.6}, {"member": "Si(OSiH₃)₃–H", "note": "Associative.", "ωB97M-V": 63.0, "PBE0-D3(BJ)": 58.0, "r²SCAN-D4": 48.1, "LC-ωPBE-D3(BJ)": 66.8, "ωB97M-V in C-PCM": 57.6}], "agreement": {"margin": 4.0, "all methods": {"on_each_member's_sign": {"agree": 2, "disagree": 0}, "on_each_pair's_order": {"agree": 1, "disagree": 0}}, "PBE0-D3(BJ) against ωB97M-V": {"on_each_member's_sign": {"agree": 2, "disagree": 0}, "on_each_pair's_order": {"agree": 1, "disagree": 0}, "mean_difference": -7.4, "mean_absolute_difference_as_percent_of_the_mean_size": 9.2, "mean_absolute_difference_in_changes_between_members_as_percent_of_their_mean_size": 14.0}, "r²SCAN-D4 against ωB97M-V": {"on_each_member's_sign": {"agree": 2, "disagree": 0}, "on_each_pair's_order": {"agree": 1, "disagree": 0}, "mean_difference": -18.9, "mean_absolute_difference_as_percent_of_the_mean_size": 23.6, "mean_absolute_difference_in_changes_between_members_as_percent_of_their_mean_size": 23.4}, "LC-ωPBE-D3(BJ) against ωB97M-V": {"on_each_member's_sign": {"agree": 2, "disagree": 0}, "on_each_pair's_order": {"agree": 1, "disagree": 0}, "mean_difference": 5.3, "mean_absolute_difference_as_percent_of_the_mean_size": 6.6, "mean_absolute_difference_in_changes_between_members_as_percent_of_their_mean_size": 8.8}, "ωB97M-V in C-PCM against ωB97M-V": {"on_each_member's_sign": {"agree": 2, "disagree": 0}, "on_each_pair's_order": {"agree": 1, "disagree": 0}, "mean_difference": -6.5, "mean_absolute_difference_as_percent_of_the_mean_size": 8.1, "mean_absolute_difference_in_changes_between_members_as_percent_of_their_mean_size": 6.4}}}, {"quantity": "the path's highest free energy above the separate reactants at 25 °C, in kJ/mol", "methods_and_checks": ["Each cluster is a free molecule, whose name gives the bond that breaks after a dash, or as atoms 1 and 2 of its SMILES, and one step's rate isn't a film's etch rate. The functionals' values are def2-TZVPD single points by PySCF 2.15.1, in SMD water unless another continuum is named, on B3LYP-D4's structures, which a learned potential proposed, and with B3LYP-D4's vibrations. Any CCSD(T) is Psi4 1.11's DLPNO, with MP2's correction to the basis limit and ωB97M-V's solvation. The separate reactants are the cluster alone, and the etchant with its waters, each at 1 mol/L but for water, which is pure. Every method's barrier is along the path whose top is the lowest found by ωB97M-V, though it may start from a minimum beside that path, and every method's highest free energy is on that same path, which needn't be the lowest by the other methods. These calculations missed their check against measurements. ωB97M-V's barriers are 13 kJ/mol (17%) off on average for molecules in water, and order 49 of 53 clearly different pairs rightly, but its differences are about as far off as the measured ones are large. Against films' etch rates it's 27 kJ/mol (30%) off for Si, Ge and their compounds, and 44 (54%) too low for metals' oxides. It orders only 24 of 35 clear pairs of films rightly, and wrongly makes nitride faster than silica in dilute HF, and Ge slower than Si in H₂O₂."], "members": [{"member": "Si(SiH₃)₃–H", "ωB97M-V": 97.2, "PBE0-D3(BJ)": 87.4, "r²SCAN-D4": 74.3, "LC-ωPBE-D3(BJ)": 104.0, "CCSD(T)": 103.5, "ωB97M-V in C-PCM": 89.6}, {"member": "Si(OSiH₃)₃–H", "ωB97M-V": 63.0, "PBE0-D3(BJ)": 58.0, "r²SCAN-D4": 48.1, "LC-ωPBE-D3(BJ)": 66.8, "ωB97M-V in C-PCM": 57.6}], "agreement": {"margin": 4.0, "all methods": {"on_each_member's_sign": {"agree": 2, "disagree": 0}, "on_each_pair's_order": {"agree": 1, "disagree": 0}}, "PBE0-D3(BJ) against ωB97M-V": {"on_each_member's_sign": {"agree": 2, "disagree": 0}, "on_each_pair's_order": {"agree": 1, "disagree": 0}, "mean_difference": -7.4, "mean_absolute_difference_as_percent_of_the_mean_size": 9.2, "mean_absolute_difference_in_changes_between_members_as_percent_of_their_mean_size": 14.0}, "r²SCAN-D4 against ωB97M-V": {"on_each_member's_sign": {"agree": 2, "disagree": 0}, "on_each_pair's_order": {"agree": 1, "disagree": 0}, "mean_difference": -18.9, "mean_absolute_difference_as_percent_of_the_mean_size": 23.6, "mean_absolute_difference_in_changes_between_members_as_percent_of_their_mean_size": 23.4}, "LC-ωPBE-D3(BJ) against ωB97M-V": {"on_each_member's_sign": {"agree": 2, "disagree": 0}, "on_each_pair's_order": {"agree": 1, "disagree": 0}, "mean_difference": 5.3, "mean_absolute_difference_as_percent_of_the_mean_size": 6.6, "mean_absolute_difference_in_changes_between_members_as_percent_of_their_mean_size": 8.8}, "ωB97M-V in C-PCM against ωB97M-V": {"on_each_member's_sign": {"agree": 2, "disagree": 0}, "on_each_pair's_order": {"agree": 1, "disagree": 0}, "mean_difference": -6.5, "mean_absolute_difference_as_percent_of_the_mean_size": 8.1, "mean_absolute_difference_in_changes_between_members_as_percent_of_their_mean_size": 6.4}}}]}